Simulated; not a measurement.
{"formula": "Rb2LiCmBr6", "space_group": "Fm-3m", "property": "magnetic ground state among collinear orders", "method": {"name": "r²SCAN+rVV10", "program": "dft", "known_error": "On compounds of Ce, Yb and the actinides in our tests, it told rightly whether a magnet has a net moment or is an antiferromagnet in 29 of 41, and gave moments to 30 of 43 that have no magnetic order."}, "notes": ["The moments are spins alone, and a site's is that within a sphere whose radius is about 0.4 of its atom's shortest bond.", "The values with spin–orbit coupling rest on a further run, with no atom moved and the spins started along c. All the others leave it out.", "Nearly all the compounds of Cm from which the hull is built are copies of like elements' compounds, so a missing competing phase is likelier than usual.", "The gap of a halide in r²SCAN+rVV10 is typically 25 to 35% too narrow, by our tests.", "With spin–orbit coupling a gap in r²SCAN+rVV10 is usually too narrow, so it needn't be nearer the real one than the gap without."], "caution": "Some of these results are doubtful; see the notes after them.", "values": {"magnetic_order": "ferromagnetic", "kind_of_order_is_decided_in_this_method": false, "net_moment_μB_per_formula_unit": 7.0, "magnetisation_T": 0.25, "site_moments_μB": {"Cm": 6.71}, "with_spin_orbit": {"sizes_of_spin_moments_μB": {"Cm": 6.55}, "net_spin_moment_μB_per_formula_unit": 6.84}, "without_it_on_the_same_k_points": {"sizes_of_spin_moments_μB": {"Cm": 6.71}, "net_spin_moment_μB_per_formula_unit": 7.0}, "list_of_orders": [{"order": "spins opposed in 2/3 of the Cm–Cm pairs at 7.75 Å", "energy_meV_per_magnetic_atom": -0.3}, {"order": "spins opposed in half of the Cm–Cm pairs at 7.75 Å", "energy_meV_per_magnetic_atom": -0.2}, {"order": "parallel spins", "energy_meV_per_magnetic_atom": 0}]}, "structure": {"cell": {"a": 10.965}, "sites": [["Rb", "8c", 0.25, 0.25, 0.25], ["Li", "4a", 0, 0, 0], ["Cm", "4b", 0.5, 0.5, 0.5], ["Br", "24e", 0.2431, 0, 0]], "relaxed_in": "r²SCAN+rVV10", "starting_structure": "a guess, made by putting other elements into another crystal's structure, with its cell estimated from like compounds, by learned potentials and a fit to DFT's volumes"}, "ground_state": {"method": "r²SCAN+rVV10", "program": "dft", "energy_above_hull_meV_per_atom": 37}, "notes_on_the_results": {"notes": ["By their coarse meshes of k-points, the list's energies can be several meV off.", "The magnetic order is undecided, since the lowest states are too close to rank with confidence. One of them has opposed spins and no net moment, and the values are for another. The spins lie 7.8 Å or more apart and hardly couple, so they would be paramagnetic at all but the lowest temperatures.", "No state is clearly lower than this one, of those found from three collinear starts. The list's distances and energies, per Cm, are from rougher runs with fewer k-points, on the structure relaxed from parallel spins. With the full k-points, and relaxed only where that promised a gain, the best other state lies 0.3 meV per Cm lower. That is so slight that parallel spins are shown by convention."]}}